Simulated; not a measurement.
{"material": "amorphous Si₉₁Ti₉ oxynitride with 12% N", "family": "silicate, aluminate and oxynitride glasses", "design": {"Al": 0, "Mg": 0, "Sr": 0, "La": 0, "Y": 0, "Sc": 0, "Ta": 0, "Ti": 9, "nitrogen": 12}, "nominal_atomic_percent": {"Si": 31.52, "Ti": 3.12, "O": 57.52, "N": 7.84}, "method": "One small cell of this glass, which a learned potential quenched from the melt. r²SCAN in the DFT code relaxed the atoms without spin, in a cell whose volume the potential had set, and HSE06 was run on the result. A gap lies between a cell's highest filled and lowest empty levels at Γ, so tail and defect states count. The formation energy is from the elements' crystals and O₂ and N₂ molecules, with no correction. The quench is many orders of magnitude faster than any real melt's, and the glass has no hydrogen or pores, so a deposited film may be denser or lighter. This composition may crystallise, unmix or lose nitrogen when it is really melted.", "check_against_measurements": "None of these values has been checked against measurements.", "atoms_in_the_cell": {"N": 6, "O": 45, "Si": 25, "Ti": 2}, "shows_crystalline_order": false, "formation_energy_ev_per_atom": -2.655, "r2scan_gap_ev": 2.675, "hse06_gap_ev": 3.843, "relaxation": {"converged": true, "steps": 6, "energy_change_ev": -0.09, "largest_force_left_ev_per_angstrom": 0.06}, "structure_from_the_learned_potential": {"cubic_cell_side_angstrom": 10.414, "positions_angstrom": {"N": [[5.319, 4.69, 5.379], [4.26, 4.038, 8.142], [2.337, 5.516, 9.376], [2.033, 1.496, 5.151], [1.115, 7.094, 0.392], [5.342, 8.933, 1.855]], "O": [[5.876, 1.553, 1.835], [6.648, 7.221, 0.016], [9.218, 4.597, 4.263], [6.816, 9.991, 0.245], [0.612, 9.006, 2.188], [2.383, 8.145, 8.421], [1.721, 2.435, 2.41], [8.39, 2.132, 4.243], [1.332, 9.28, 4.702], [8.673, 1.02, 7.568], [7.958, 3.001, 1.173], [0.657, 0.118, 6.92], [2.744, 0.195, 2.942], [2.501, 3.025, 10.216], [7.34, 6.239, 4.012], [4.64, 6.784, 7.162], [3.292, 9.821, 6.38], [2.215, 4.842, 1.675], [0.098, 3.079, 5.763], [8.988, 3.174, 9.094], [4.694, 8.641, 9.534], [6.382, 0.4, 4.941], [6.584, 2.395, 8.468], [8.976, 10.25, 5.205], [5.656, 3.684, 0.167], [8.539, 5.313, 0.189], [9.189, 8.845, 7.359], [5.548, 9.698, 7.403], [4.003, 2.603, 3.727], [1.772, 3.114, 7.727], [2.953, 8.057, 3.064], [9.072, 7.843, 0.551], [2.748, 3.97, 5.528], [3.861, 6.788, 1.018], [7.688, 10.37, 2.812], [9.8, 6.828, 2.931], [6.12, 4.133, 2.788], [8.309, 6.808, 8.463], [0.069, 3.568, 0.761], [0.338, 6.71, 7.899], [9.245, 6.784, 5.728], [8.136, 3.378, 6.533], [4.961, 6.51, 3.339], [4.679, 2.145, 6.203], [6.436, 4.979, 8.115]], "Si": [[2.473, 6.049, 0.627], [10.345, 7.648, 1.553], [1.455, 6.958, 9.042], [9.345, 7.255, 7.297], [1.644, 2.917, 6.108], [7.867, 0.587, 4.295], [4.245, 3.351, 5.178], [1.826, 10.349, 5.817], [9.041, 3.296, 5.181], [8.95, 6.193, 4.212], [6.404, 10.398, 1.796], [5.137, 5.226, 7.099], [1.881, 9.238, 3.172], [2.632, 1.712, 3.531], [5.967, 5.371, 3.877], [9.0, 3.765, 0.194], [8.113, 2.499, 7.908], [5.733, 3.712, 8.949], [5.871, 8.633, 0.201], [8.165, 6.798, 10.078], [1.627, 3.416, 1.137], [2.696, 3.926, 8.829], [4.343, 7.619, 2.358], [6.371, 3.101, 1.534], [9.461, 10.291, 6.76]], "Ti": [[4.131, 8.423, 7.842], [5.027, 0.365, 6.144]]}}, "structure_relaxed_by_dft": {"cubic_cell_side_angstrom": 10.414, "positions_angstrom": {"N": [[5.313, 4.684, 5.386], [4.266, 4.074, 8.156], [2.324, 5.498, 9.379], [2.038, 1.489, 5.151], [1.119, 7.066, 0.411], [5.345, 8.931, 1.836]], "O": [[5.887, 1.557, 1.8], [6.681, 7.205, 0.041], [9.219, 4.598, 4.263], [6.839, 9.974, 0.244], [0.617, 9.01, 2.174], [2.385, 8.131, 8.446], [1.754, 2.42, 2.4], [8.355, 2.137, 4.254], [1.289, 9.291, 4.672], [8.67, 1.033, 7.571], [7.979, 2.999, 1.166], [0.637, 0.103, 6.896], [2.773, 0.183, 2.966], [2.532, 3.009, 10.209], [7.33, 6.241, 4.032], [4.654, 6.809, 7.158], [3.257, 9.79, 6.336], [2.25, 4.822, 1.67], [0.095, 3.053, 5.752], [9.005, 3.196, 9.086], [4.746, 8.605, 9.513], [6.33, 0.414, 4.912], [6.598, 2.414, 8.489], [8.928, 10.248, 5.215], [5.678, 3.722, 0.161], [8.583, 5.318, 0.198], [9.174, 8.853, 7.382], [5.491, 9.782, 7.404], [4.034, 2.558, 3.765], [1.758, 3.116, 7.721], [2.946, 8.052, 3.073], [9.09, 7.858, 0.546], [2.735, 3.962, 5.517], [3.861, 6.797, 1.017], [7.672, 10.365, 2.814], [9.788, 6.838, 2.939], [6.143, 4.142, 2.774], [8.311, 6.814, 8.469], [0.101, 3.567, 0.753], [0.334, 6.722, 7.903], [9.224, 6.787, 5.737], [8.136, 3.387, 6.537], [4.95, 6.505, 3.341], [4.622, 2.151, 6.283], [6.454, 4.983, 8.085]], "Si": [[2.484, 6.03, 0.626], [10.354, 7.649, 1.55], [1.446, 6.942, 9.052], [9.342, 7.26, 7.301], [1.639, 2.907, 6.107], [7.826, 0.593, 4.3], [4.236, 3.335, 5.216], [1.798, 10.338, 5.792], [9.03, 3.293, 5.183], [8.945, 6.192, 4.215], [6.407, 10.399, 1.779], [5.136, 5.248, 7.108], [1.877, 9.242, 3.163], [2.648, 1.703, 3.537], [5.962, 5.37, 3.875], [9.027, 3.763, 0.19], [8.118, 2.514, 7.916], [5.75, 3.736, 8.944], [5.905, 8.614, 0.206], [8.196, 6.795, 10.085], [1.657, 3.406, 1.129], [2.694, 3.915, 8.821], [4.333, 7.623, 2.356], [6.393, 3.106, 1.518], [9.441, 10.292, 6.759]], "Ti": [[4.107, 8.434, 7.857], [4.96, 0.371, 6.11]]}}, "run_times": ["a learned potential's quench at 7 K/ps in LAMMPS, 4 melts to a run, 4 runs (396 to 401 atoms): 3,265 to 3,446 s each on 4 vCPUs (AMD EPYC).", "a learned potential's quench of 6 small cells in LAMMPS (78 atoms): 177 s on 4 vCPUs (AMD EPYC).", "r²SCAN relaxation, 6 runs (78 atoms): 19 to 42 s each on 16 vCPUs (AMD EPYC, Intel Xeon).", "r²SCAN single point, 6 runs (78 atoms): 5 to 9 s each on 16 vCPUs (AMD EPYC, Intel Xeon).", "HSE06 single point, 6 runs (78 atoms): 13 to 32 s each on 16 vCPUs (AMD EPYC, Intel Xeon)."]}